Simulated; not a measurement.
{"material": "Fm-3m Na₂O(111) on P6₃/mmc Al₅C₃N(0001)", "family": "junctions of semiconductors and insulators", "design": {"substrate": "Al5C3N", "film": "Na2O", "fit": 1}, "method": "One abrupt interface between two stoichiometric slabs in vacuum, at 0 K, with the film strained to the substrate. Indices are on the axes of each space group's standard setting. Each crystal was relaxed beforehand in r²SCAN+rVV10 in VASP. The learned potential PET-MAD ranked its faces and endings, and with D3 chose the arrangement, and but for magnetic metals and some other magnets set the film's thinning and inner displacements and each slab's far face, which DFT holds as they are. r²SCAN+rVV10 in our DFT code (PAW, 480 eV, dipole correction) relaxed up to 6 Å on each side of the interface, and the same atoms of each slab alone, for up to three pairs of endings. The values are those of the pair with the highest work of separation less the cost of its two cuts, which is the potential's less what the bare slabs gain in DFT. Band edges are those of the unstrained bulk crystals in HSE06, plus any spin–orbit shift from r²SCAN in VASP, lined up by the atoms' potentials in each slab's middle, and followed to the interface along any field there.", "check_against_measurements": {"summary": "The valence offsets were compared with published measurements on 103 pairs, whatever face was measured, and the conduction offsets on 40, many of them derived from measured gaps. They were 0.91 and 0.93 eV off (root mean square). Half of the valence offsets were within 0.38 eV, but 19 missed by over 1 eV, and the worst by 3.9 eV. Sorted afterwards, those with a face that is said to be made neutral by a partly filled plane, or with a warning of a field, did no better than predicting no change, and those with a gap of over 6 eV were about 1.2 eV off. The work and the dipole are unchecked. About a fifth of the library was added after this comparison: most of its magnets, ordered alloys and semimetals, every crystal of over 24 atoms, and those with Pr, Nd or a noble gas.", "properties": {"valence offset": {"bar": "missed, with a mean error in a change of 0.92 eV, against a bar of 0.35 and 1.76 for predicting no change", "least_change_taken_as_resolved": "0.95 eV"}, "conduction offset": {"bar": "missed, with a mean error in a change of 0.70 eV, against a bar of 0.35 and 1.42 for predicting no change", "least_change_taken_as_resolved": "0.95 eV"}}}, "known_limit": "Our DFT code often warns that a k-mesh, which is shifted off Γ, lacks the crystal's symmetry. For 107 bulk crystals with that warning, the HSE06 gaps were within 0.1 eV of VASP's. Its effect on the slabs is untested.", "warnings": ["Nothing tests how far the two crystals would react in time, or whether this interface could be grown. Other faces, endings or oxygen contents can give very different values."], "substrate": {"formula": "Al5C3N", "space_group": "P6_3/mmc", "lattice_lengths_A": [3.322, 3.322, 20.757], "face": "(0001)", "cells_in_the_ending": 1, "outer_planes_before_relaxing": "AlC, Al at 2.2 Å", "on_the_relaxed_bare_face": "each element's outermost atom lies at a depth of 0.0 Å for Al, 0.2 Å for C and 8.4 Å for N", "hse06_gap_eV": 2.3, "r2scan_rvv10_gap_without_spin_orbit_coupling_eV": 1.8, "spin_orbit_coupling_included": false, "bare_ionisation_energy_eV": 4.83, "bare_electron_affinity_eV": 2.53}, "film": {"formula": "Na2O", "space_group": "Fm-3m", "lattice_lengths_A": [5.461, 5.461, 5.461], "face": "(111)", "cells_in_the_ending": 1, "outer_planes_before_relaxing": "Na, O at 0.8 Å, Na at 1.6 Å", "on_the_relaxed_bare_face": "each element's outermost atom lies at a depth of 0.0 Å for Na and 0.8 Å for O", "note": "The lattice lengths are the unstrained crystal's, and the bare levels the strained film's.", "hse06_gap_eV": 3.59, "r2scan_rvv10_gap_without_spin_orbit_coupling_eV": 2.64, "spin_orbit_coupling_included": false, "bare_ionisation_energy_eV": 3.87, "bare_electron_affinity_eV": 0.28}, "fit": "3 cells of Na₂O(111) on 4 of Al₅C₃N(0001), with [11-2] along [11-20], in 38.2 Å² and 126 atoms; the film is strained by −0.7% and −0.7% in the plane and +0.6% along its normal", "values": {"valence_offset_eV": -1.54, "conduction_offset_eV": -0.25, "work_of_separation_J_per_m2": 0.54, "shortest_distance_across_A": 1.89, "interface_dipole_eV": -2.51, "alignment": "staggered (type II), with the lower conduction edge in Na₂O and the higher valence edge in Al₅C₃N"}, "standard_errors": {"work_of_separation_J_per_m2": 0.12, "valence_offset_eV": 1.2, "conduction_offset_eV": 1.2, "interface_dipole_eV": 0.98, "shortest_distance_across_A": 0.48}, "definitions": {"valence_offset_eV": "The film's valence edge less the substrate's.", "conduction_offset_eV": "The film's conduction edge less the substrate's.", "work_of_separation_J_per_m2": "The energy to part the interface into two relaxed slabs, with the film still strained.", "shortest_distance_across_A": "The shortest distance between an atom of the substrate and one of the film.", "interface_dipole_eV": "How far joining raises the film's levels against the substrate's, from where a common vacuum level puts them.", "standard_errors": "Rough allowances for tied endings, a field in a slab, charge in r²SCAN's bands or a semimetal's gap on the k-mesh. They aren't statistical, and leave out the method's own error."}, "search": ["the learned potential PET-MAD, with D3's dispersion, relaxed 32 placings of 2 pairs of endings, and has a work of separation of 0.47 J/m² for this one", "Al₅C₃N ends, before relaxing and in one cell of its face, in AlC, Al at 2.2 Å", "Na₂O ends, before relaxing and in one cell of its face, in Na, O at 0.8 Å, Na at 1.6 Å"], "other_endings": ["in the same DFT with Al₅C₃N ending in AlN, AlC at 2.1 Å, which ranks 0.25 J/m² behind: valence offset +0.86 eV, conduction offset +2.15 eV, dipole −0.54 eV and work of separation 0.29 J/m², with a bare ionisation energy of 5.27 eV for Al₅C₃N and Na–N nearest across (its joined cell's furthest atom, of Al, moved 0.12 Å)", "another pair of endings ties with the first, in this ranking or in the potential's alone, so its values could have come first"], "bonding": "shortest distance across 1.89 Å (O–Al, the film's atom first); contacts within 1.17 times their covalent radii and 0.7 Å of both atoms' shortest: O–Al 2.6 per nm² at 1.89 Å, Na–C 5.2 per nm² at 2.75–2.79 Å, Na–Al 7.8 per nm² at 2.76–2.78 Å", "structure": {"cell_A": [[6.645, 0.0, 0.0], [-3.322, 5.754, 0.0], [0.0, 0.0, 53.76]], "symbols": "Al N Al C Al C Al C Al Al N Al C Al C Al C Al Al N Al C Al C Al C Al Al N Al C Al C Al C Al Al N Al C Al C Al C Al Al N Al C Al C Al C Al Al N Al C Al C Al C Al Al N Al C Al C Al C Al Na O Na Na O Na Na O Na Na O Na Na O Na Na O Na Na O Na Na O Na Na O Na Na O Na Na O Na Na O Na Na O Na Na O Na Na O Na Na O Na Na O Na Na O Na", "substrate_atoms": 72, "positions_from_the_learned_potential_A": [[1.66, 0.96, 7.55], [-3.32, 5.75, 7.41], [3.32, 5.75, 9.44], [1.66, 0.96, 9.76], [1.66, 0.96, 11.67], [0.0, 0.0, 12.66], [-0.0, 1.92, 13.65], [-0.0, 1.92, 15.57], [0.0, 0.0, 15.86], [-0.0, 1.92, 17.85], [0.0, 0.0, 17.85], [0.0, 0.0, 19.84], [-0.0, 1.92, 20.13], [-0.0, 1.92, 22.04], [-0.0, 0.0, 23.03], [1.64, 0.97, 24.03], [1.64, 1.0, 25.99], [0.01, 0.0, 26.27], [0.0, 3.83, 7.55], [-1.66, 2.87, 7.41], [4.98, 2.87, 9.44], [0.0, 3.83, 9.76], [0.0, 3.84, 11.67], [-1.66, 2.88, 12.66], [-1.66, 4.8, 13.65], [-1.66, 4.8, 15.57], [-1.66, 2.88, 15.86], [-1.66, 4.8, 17.85], [-1.66, 2.88, 17.85], [-1.66, 2.88, 19.84], [-1.66, 4.8, 20.13], [-1.66, 4.8, 22.04], [4.98, 2.87, 23.05], [-0.01, 3.84, 24.0], [-0.01, 3.83, 25.94], [5.0, 2.83, 26.13], [4.98, 0.96, 7.55], [0.0, 5.75, 7.41], [0.0, 5.75, 9.44], [4.99, 0.96, 9.76], [4.98, 0.96, 11.67], [3.32, 0.0, 12.66], [3.32, 1.92, 13.65], [3.32, 1.92, 15.57], [3.32, 0.0, 15.86], [3.32, 1.92, 17.85], [3.32, 0.0, 17.85], [3.32, 0.0, 19.84], [3.32, 1.92, 20.13], [3.32, 1.92, 22.05], [3.31, 0.0, 23.05], [4.99, 0.93, 24.03], [4.97, 0.91, 25.99], [-0.05, 5.75, 26.14], [3.32, 3.83, 7.55], [1.66, 2.87, 7.41], [1.66, 2.87, 9.44], [3.32, 3.83, 9.76], [3.32, 3.84, 11.67], [1.66, 2.88, 12.66], [1.66, 4.8, 13.65], [1.66, 4.8, 15.57], [1.66, 2.88, 15.86], [1.66, 4.8, 17.85], [1.66, 2.88, 17.85], [1.66, 2.88, 19.84], [1.66, 4.8, 20.13], [1.66, 4.79, 22.04], [1.66, 2.88, 23.05], [3.34, 3.86, 24.03], [3.36, 3.85, 25.99], [1.68, 2.93, 26.12], [3.46, 1.98, 46.35], [1.24, 1.99, 45.52], [2.35, 0.07, 44.71], [1.24, 1.98, 43.13], [2.35, 0.06, 42.34], [3.45, 1.98, 41.55], [2.34, 0.07, 39.97], [3.45, 1.98, 39.17], [1.24, 1.98, 38.38], [3.45, 1.98, 36.8], [1.24, 1.98, 36.0], [2.34, 0.07, 35.21], [1.24, 1.98, 33.63], [2.34, 0.06, 32.85], [3.46, 1.98, 32.05], [2.37, 0.05, 30.47], [3.45, 1.97, 29.72], [1.24, 1.91, 28.87], [0.13, 3.9, 46.35], [-2.08, 3.9, 45.52], [-0.97, 1.98, 44.71], [-2.09, 3.9, 43.13], [-0.98, 1.98, 42.34], [0.13, 3.9, 41.55], [-0.98, 1.98, 39.97], [0.13, 3.9, 39.17], [-2.09, 3.9, 38.38], [0.13, 3.9, 36.8], [-2.09, 3.9, 36.0], [-0.98, 1.98, 35.21], [-2.08, 3.9, 33.63], [-0.97, 1.97, 32.85], [0.14, 3.9, 32.06], [-0.98, 2.0, 30.46], [0.13, 3.89, 29.73], [-2.12, 3.92, 28.86], [0.13, 0.07, 46.35], [4.56, 0.07, 45.52], [2.35, 3.9, 44.71], [4.56, 0.06, 43.13], [2.35, 3.9, 42.34], [0.13, 0.07, 41.55], [2.34, 3.9, 39.97], [0.13, 0.07, 39.17], [4.56, 0.07, 38.38], [0.13, 0.07, 36.8], [4.56, 0.07, 36.0], [2.34, 3.9, 35.21], [4.56, 0.06, 33.63], [2.35, 3.9, 32.85], [0.13, 0.06, 32.03], [2.32, 3.88, 30.44], [0.12, 0.05, 29.65], [4.59, 0.1, 28.85]], "relaxed_positions_A": [[1.66, 0.96, 7.55], [-3.32, 5.75, 7.41], [3.32, 5.75, 9.44], [1.66, 0.96, 9.76], [1.66, 0.96, 11.67], [0.0, 0.0, 12.66], [0.0, 1.92, 13.65], [0.0, 1.92, 15.57], [0.0, 0.0, 15.86], [0.0, 1.92, 17.85], [0.0, 0.0, 17.85], [0.0, 0.0, 19.84], [0.0, 1.92, 20.13], [-0.01, 1.92, 22.04], [0.0, 0.0, 23.02], [1.58, 0.95, 24.07], [1.62, 1.0, 26.0], [0.01, 0.01, 26.7], [0.0, 3.83, 7.55], [-1.66, 2.87, 7.41], [4.98, 2.87, 9.44], [0.0, 3.83, 9.76], [0.0, 3.84, 11.67], [-1.66, 2.88, 12.66], [-1.66, 4.8, 13.65], [-1.66, 4.8, 15.57], [-1.66, 2.88, 15.86], [-1.66, 4.8, 17.85], [-1.66, 2.88, 17.85], [-1.66, 2.88, 19.84], [-1.66, 4.8, 20.13], [-1.66, 4.8, 22.04], [4.99, 2.87, 23.05], [-0.01, 3.83, 23.99], [-0.01, 3.83, 25.93], [4.99, 2.81, 26.03], [4.98, 0.96, 7.55], [0.0, 5.75, 7.41], [0.0, 5.75, 9.44], [4.99, 0.96, 9.76], [4.98, 0.96, 11.67], [3.32, 0.0, 12.66], [3.32, 1.92, 13.65], [3.32, 1.92, 15.57], [3.32, 0.0, 15.86], [3.32, 1.92, 17.85], [3.32, 0.0, 17.85], [3.32, 0.0, 19.84], [3.32, 1.92, 20.13], [3.32, 1.92, 22.07], [3.32, -0.0, 23.05], [5.04, 0.89, 24.07], [4.99, 0.89, 26.0], [-0.06, 5.76, 26.03], [3.32, 3.83, 7.55], [1.66, 2.87, 7.41], [1.66, 2.87, 9.44], [3.32, 3.83, 9.76], [3.32, 3.84, 11.67], [1.66, 2.88, 12.66], [1.66, 4.8, 13.65], [1.66, 4.8, 15.57], [1.66, 2.88, 15.86], [1.66, 4.8, 17.85], [1.66, 2.88, 17.85], [1.66, 2.88, 19.84], [1.66, 4.8, 20.13], [1.66, 4.79, 22.04], [1.66, 2.88, 23.06], [3.35, 3.91, 24.07], [3.37, 3.87, 26.0], [1.7, 2.93, 26.03], [3.45, 1.97, 46.38], [1.24, 1.98, 45.54], [2.35, 0.06, 44.73], [1.23, 1.97, 43.16], [2.35, 0.05, 42.37], [3.45, 1.97, 41.58], [2.34, 0.06, 39.99], [3.45, 1.97, 39.2], [1.23, 1.97, 38.41], [3.45, 1.97, 36.82], [1.23, 1.97, 36.03], [2.34, 0.06, 35.23], [1.26, 2.01, 33.64], [2.31, 0.05, 32.84], [3.44, 2.01, 32.0], [2.39, 0.04, 30.4], [3.43, 1.97, 29.75], [1.32, 1.97, 28.6], [0.13, 3.89, 46.38], [-2.08, 3.89, 45.54], [-0.98, 1.97, 44.73], [-2.09, 3.89, 43.16], [-0.98, 1.97, 42.37], [0.13, 3.89, 41.58], [-0.98, 1.97, 39.99], [0.13, 3.89, 39.2], [-2.09, 3.89, 38.41], [0.13, 3.89, 36.82], [-2.09, 3.89, 36.03], [-0.98, 1.97, 35.23], [-2.06, 3.85, 33.64], [-0.96, 1.94, 32.84], [0.16, 3.86, 32.01], [-1.0, 1.98, 30.29], [0.11, 3.89, 29.74], [-2.01, 3.81, 28.58], [0.13, 0.06, 46.38], [4.56, 0.06, 45.54], [2.35, 3.89, 44.73], [4.56, 0.05, 43.16], [2.35, 3.89, 42.37], [0.13, 0.06, 41.58], [2.34, 3.89, 39.99], [0.13, 0.06, 39.2], [4.56, 0.06, 38.41], [0.13, 0.06, 36.82], [4.56, 0.06, 36.03], [2.34, 3.89, 35.23], [4.5, 0.06, 33.63], [2.36, 3.92, 32.86], [0.11, 0.05, 32.24], [2.33, 3.92, 30.19], [0.04, 0.02, 28.59], [4.38, 0.12, 28.58]], "largest_force_eV_per_A": 0.076}, "run_times": ["structure search with the learned potential PET-MAD and D3 (126 atoms): 262 s on 16 vCPUs (AMD EPYC).", "r²SCAN+rVV10 potentials and edges of a bulk crystal in our DFT code, 2 runs (3 to 18 atoms): 9 to 10 s each on 16 vCPUs (AMD EPYC).", "HSE06 band edges of a bulk crystal in our DFT code, 2 runs (3 to 18 atoms): 6 to 8 s each on 16 vCPUs (AMD EPYC, Intel Xeon).", "r²SCAN+rVV10 relaxation of a slab in our DFT code, 5 runs (54 to 126 atoms): 48 to 778 s each on 16 vCPUs (AMD EPYC, Intel Xeon).", "r²SCAN+rVV10 single point of a slab in our DFT code, 5 runs (54 to 126 atoms): 23 to 116 s each on 16 vCPUs (AMD EPYC, Intel Xeon)."]}